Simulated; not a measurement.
{"material": "amorphous Ge₁₉Si₁₂Te₃₅.₂Se₃₃.₈", "family": "chalcogenide glasses", "design": {"Ge": 19, "As": 0, "Sb": 0, "Si": 12, "Ga": 0, "chalcogens": {"Te": 51, "Se": 49}}, "nominal_atomic_percent": {"Ge": 19, "Si": 12, "Te": 35.19, "Se": 33.81}, "method": "One small cell of this glass, which a learned potential quenched from the melt. r²SCAN-D3 in the DFT code relaxed the atoms without spin, in a cell whose volume the potential had set, and HSE06 was run on the result. A gap lies between a cell's highest filled and lowest empty levels at Γ. The gap without tail states leaves about four orbitals per hundred atoms out of each band. The formation energy is from the elements' crystals, with no correction. The quench is many orders of magnitude faster than any real melt's, and the glass has no hydrogen or pores, so a deposited film may be denser or lighter. This composition may crystallise or unmix when it is really melted. In tests r²SCAN-D3 lowered the potential's resting cells by 20 to 75 meV/atom, so the potential's structures are approximate.", "check_against_measurements": "None of these values has been checked against measurements.", "atoms_in_the_cell": {"Ge": 15, "Se": 27, "Si": 10, "Te": 28}, "shows_crystalline_order": false, "formation_energy_ev_per_atom": -0.127, "r2scan_gap_ev": 0.923, "r2scan_gap_without_tail_states_ev": 1.325, "hse06_gap_ev": 1.311, "hse06_gap_without_tail_states_ev": 1.784, "relaxation": {"converged": true, "steps": 34, "energy_change_ev": -2.617, "largest_force_left_ev_per_angstrom": 0.051}, "structure_from_the_learned_potential": {"cubic_cell_side_angstrom": 13.938, "positions_angstrom": {"Ge": [[12.754, 5.932, 3.881], [4.337, 4.916, 4.464], [12.742, 7.477, 9.328], [8.555, 11.787, 1.34], [12.018, 1.331, 13.593], [9.878, 7.479, 4.089], [11.869, 3.797, 10.5], [1.09, 1.633, 11.627], [7.264, 7.395, 10.577], [0.926, 8.354, 13.319], [1.991, 12.239, 6.783], [7.904, 4.163, 4.441], [11.323, 7.559, 11.406], [5.078, 9.668, 6.57], [1.827, 10.255, 10.056]], "Se": [[10.317, 9.716, 11.648], [8.11, 9.509, 1.881], [2.76, 2.994, 10.66], [8.323, 13.494, 12.035], [7.878, 0.872, 6.73], [5.389, 10.309, 4.222], [8.207, 2.563, 10.078], [1.261, 12.339, 9.029], [4.985, 6.662, 6.068], [1.478, 2.816, 6.484], [0.158, 2.521, 13.626], [2.482, 13.782, 12.341], [4.17, 10.381, 10.621], [9.578, 2.661, 3.588], [7.74, 9.004, 8.908], [2.838, 7.291, 12.304], [8.241, 12.693, 3.533], [10.995, 5.891, 5.497], [5.321, 6.229, 9.787], [3.709, 13.785, 6.217], [5.27, 0.12, 9.854], [5.078, 3.204, 7.873], [0.255, 13.303, 5.534], [2.184, 1.247, 2.986], [5.649, 2.08, 12.802], [11.45, 9.092, 8.016], [9.431, 12.063, 9.006]], "Si": [[6.868, 1.067, 11.159], [7.615, 10.51, 3.867], [4.222, 9.094, 12.498], [9.823, 9.846, 9.425], [5.838, 5.365, 7.744], [2.063, 4.34, 4.905], [1.922, 0.91, 5.252], [7.302, 2.676, 7.976], [4.029, 1.249, 11.413], [1.397, 3.389, 2.926]], "Te": [[12.822, 6.595, 13.494], [7.877, 6.293, 2.928], [11.03, 11.781, 0.494], [11.159, 12.585, 7.206], [6.584, 8.296, 12.898], [5.732, 2.779, 4.08], [8.369, 2.136, 1.403], [12.427, 5.113, 8.208], [1.325, 8.121, 8.688], [0.159, 10.459, 12.043], [2.451, 9.859, 5.949], [2.409, 4.576, 0.946], [9.336, 5.895, 11.128], [12.034, 13.631, 11.548], [10.422, 1.285, 6.938], [11.919, 0.014, 1.893], [8.319, 4.905, 7.113], [4.309, 6.151, 2.176], [13.244, 1.385, 9.699], [11.911, 7.983, 2.492], [0.098, 5.191, 11.326], [6.636, 12.336, 13.593], [3.836, 10.46, 0.687], [10.169, 3.167, 13.529], [12.835, 3.503, 2.864], [0.986, 6.569, 5.179], [1.628, 9.156, 1.745], [9.042, 9.441, 5.629]]}}, "structure_relaxed_by_dft": {"cubic_cell_side_angstrom": 13.938, "positions_angstrom": {"Ge": [[13.107, 5.787, 4.418], [4.644, 4.825, 4.436], [12.498, 8.099, 9.751], [8.847, 11.738, 1.582], [12.3, 1.606, 13.635], [10.118, 7.036, 4.137], [11.225, 4.0, 10.641], [1.002, 1.862, 11.353], [6.991, 7.565, 10.924], [0.328, 8.934, 13.425], [2.233, 11.917, 6.403], [8.515, 3.821, 4.222], [10.975, 7.976, 11.749], [5.457, 9.115, 6.126], [1.682, 10.505, 9.847]], "Se": [[9.836, 10.093, 11.788], [8.696, 9.332, 1.682], [2.73, 2.995, 10.221], [7.795, 12.815, 11.964], [8.198, 1.398, 6.454], [5.449, 9.539, 3.723], [8.416, 2.004, 10.197], [1.702, 12.57, 8.635], [4.934, 6.451, 6.346], [1.846, 2.241, 6.236], [0.414, 2.866, 13.41], [2.202, 13.815, 11.888], [3.933, 10.319, 10.584], [9.387, 1.806, 2.981], [7.34, 9.107, 9.148], [2.129, 7.57, 12.598], [8.223, 12.106, 3.849], [11.086, 5.37, 5.625], [5.229, 6.206, 10.057], [3.973, 13.221, 5.395], [5.183, 0.007, 9.485], [5.375, 3.176, 7.964], [0.463, 12.889, 5.101], [2.239, 1.16, 2.596], [5.425, 1.801, 12.513], [11.078, 9.415, 8.262], [8.842, 12.208, 8.769]], "Si": [[6.731, 0.685, 11.022], [7.713, 9.856, 3.677], [3.694, 9.231, 12.573], [9.354, 10.126, 9.56], [6.021, 5.369, 8.089], [2.439, 4.0, 4.899], [2.13, 0.499, 4.778], [7.627, 2.793, 8.184], [3.863, 1.149, 10.973], [1.738, 3.41, 2.759]], "Te": [[12.044, 7.736, 0.144], [8.774, 5.85, 2.317], [11.338, 11.92, 0.693], [11.09, 12.589, 7.537], [6.018, 8.47, 13.147], [6.068, 2.873, 3.726], [8.665, 2.004, 0.572], [12.409, 5.661, 8.593], [0.884, 8.485, 8.419], [13.784, 10.82, 11.689], [2.625, 9.407, 6.001], [3.169, 4.453, 0.988], [9.058, 6.175, 11.788], [11.652, 13.865, 11.724], [10.694, 1.357, 7.045], [12.587, 0.092, 1.802], [8.494, 5.166, 7.935], [4.131, 6.531, 2.53], [12.795, 1.63, 9.858], [12.467, 8.193, 3.678], [13.571, 5.213, 11.092], [6.816, 12.853, 0.395], [3.323, 10.97, 0.443], [10.736, 3.672, 13.771], [13.193, 3.844, 2.701], [1.28, 5.965, 5.859], [1.134, 9.917, 1.735], [8.68, 8.616, 5.649]]}}, "run_times": ["a learned potential's quench at 0.5 K/ps in LAMMPS, 4 melts to a run, 4 runs (399 to 401 atoms): 6,802 to 7,122 s each on 4 vCPUs (AMD EPYC).", "a learned potential's quench of 6 small cells in LAMMPS (80 atoms): 249 s on 4 vCPUs (AMD EPYC).", "r²SCAN-D3 relaxation, 6 runs (77 to 80 atoms): 141 to 576 s each on 16 vCPUs (AMD EPYC).", "r²SCAN-D3 single point, 6 runs (77 to 80 atoms): 11 to 43 s each on 16 vCPUs (AMD EPYC, Intel Xeon).", "HSE06 single point, 6 runs (77 to 80 atoms): 36 to 48 s each on 16 vCPUs (AMD EPYC)."]}